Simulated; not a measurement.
{"property": "migration barrier, by several methods", "host": "AlAs", "host_structure": "zinc-blende", "defect": "interstitial In", "charge": 1, "unpaired_electrons": 0, "definition": "The highest point of the lowest path that was found on which the guest can travel without end in at least one direction, counted from the defect's lowest form (a form is a relaxed local minimum), at a fixed charge and spin. As for diffusion in equilibrium, the path needn't pass through that form, though a guest that starts there has to get out of it first. The guest may take a host atom's site while that atom stays beside it (within 3.3 Å for the lowest form, unless the path has a lower one, and about 4.7 Å on the way, or 0.3 Å more in the larger cell). It leaves out the energy to form the defect, and any trapping at others. That path is r²SCAN's, for travel in all three dimensions. A rough first look in r²SCAN tried the charges +3 and +1. This one was taken as the lowest of those over part of the gap. It needn't be the stable one at a given Fermi level.", "in_every_method": "The structures are r²SCAN's, in fixed supercells on the host's r²SCAN lattice, and the other methods' values are at those. A method shares the doubts of those that it builds on. There is no zero-point, thermal or spin–orbit term, and the two functionals have no added dispersion term. The values are for supercells with no spin polarisation, and a state with opposite moments on two parts of the defect can be lower. A charged cell has a uniform background, and no correction, which would nearly cancel in a barrier.", "check_against_measurements": "The measured barriers were of guests and vacancies, mostly in silicon, all under 2.1 eV, and none of a halogen. RPA+ and CCSD(T) came no nearer than r²SCAN. The search can miss a lower form or path, which no later method would mend, and a measured barrier can include trapping or be along a harder direction.", "methods": [{"method": "r²SCAN", "program": "dft", "how": "Plane-wave PAW DFT, on the host's r²SCAN lattice, with the supercell fixed and all atoms free. Forms were relaxed from many starts and joined by climbing-image elastic bands, in r²SCAN at 420 eV, in 64 sites with 2×2×2 k-points. The search then went on from its low forms and hops in 216 sites with one mean-value k-point. In all it took 67 relaxations and 36 bands in r²SCAN. r²SCAN's barrier is from single points on the deciding structures, at 520 eV with 2×2×2 k-points. Those runs were made earlier, and aren't among the times below.", "known_error": "It missed 20 measured barriers in covalent semiconductors by 0.11 eV on average (at worst 0.75 too low).", "barrier_eV": 0.69}, {"method": "HSE06", "program": "dft", "how": "r²SCAN's value, plus the change from r²SCAN to HSE06 in self-consistent single points, in 64 sites at 520 eV with 2×2×2 k-points.", "known_error": "It missed 20 measured barriers in covalent semiconductors by 0.14 eV on average (at worst 0.76 too low).", "barrier_eV": 0.63}, {"method": "RPA+ on r²SCAN's orbitals", "program": "dft", "how": "r²SCAN's value, plus the change from r²SCAN to exact exchange with random-phase correlation and a local short-range correction, evaluated once on r²SCAN's orbitals. That is for the whole cell of 64 sites at 500 eV, without the cores' correlation, at the one k-point (½, ½, 0).", "known_error": "It missed 19 measured barriers in covalent semiconductors by 0.11 eV on average (at worst 0.78 too low). Another k-point moved its change by up to 0.24 eV in a test with a small gap, and by 0.03 or less in four others.", "barrier_eV": 0.67, "each_run_with_its_scf": ["17.0 minutes on 32 vCPUs, with 19 GiB", "16.6 minutes on 32 vCPUs, with 19 GiB"]}, {"method": "RPA+ on HSE06's orbitals", "program": "dft", "how": "HSE06's value, plus the change from HSE06 to exact exchange with random-phase correlation and a local short-range correction, evaluated once on HSE06's orbitals. That is for the whole cell of 64 sites at 500 eV, without the cores' correlation, at the one k-point (½, ½, 0).", "known_error": "It missed 20 measured barriers in covalent semiconductors by 0.11 eV on average (at worst 0.77 too low). Other k-points moved its change by up to 0.05 eV in five hops in Si and Ge.", "doubts": ["Some of these results are doubtful; see the notes after them."], "barrier_eV": 0.66, "each_run_with_its_scf": ["22.5 minutes on 32 vCPUs, with 25 GiB", "22.6 minutes on 32 vCPUs, with 25 GiB"], "notes_on_the_results": {"doubts": ["The program warned of gap_may_close, as given below."]}}, {"method": "CCSD(T) embedded in RPA+", "program": "dft", "how": "The value in RPA+ on HSE06's orbitals, plus the change when coupled cluster with singles, doubles and perturbative triples replaces it for a region around the defect, in the same cell and at the same k-point. It keeps about 8 to 11 virtual natural orbitals for each occupied one, with an MP2 correction for more. The rest of the crystal stays in RPA+.", "known_error": "It missed 20 measured barriers in covalent semiconductors by 0.11 eV on average (at worst 0.73 too low). A larger region or more virtual orbitals moved it by up to 0.03 eV in five simple closed-shell hops.", "why_null": "It wasn't run, since a region of whole shells, with all the nearest neighbours of the atoms that change, would have over about 48 occupied orbitals, the limit that was set for these machines' memory.", "barrier_eV": null}], "warnings_in_those_runs": {"gap_may_close": "In an SCF for embedding: The band gap may be spurious or overestimated because this calculation uses exact exchange with too few k-points."}, "structures": {"about": "r²SCAN's places in the smaller cell, in Å, of the atoms near the change, at the minimum and then at the saddle, where like atoms are paired by nearness. The saddle needn't lie beside the minimum, so the arrows needn't show a single hop, and an atom's periodic image may be nearer to the guest than the place that is shown.", "unit_cell_ang": [[5.678, 0.0, 0.0], [0.0, 5.678, 0.0], [0.0, 0.0, 5.678]], "supercell_ang": [[0.0, -11.356, 0.0], [-11.356, 0.0, 0.0], [0.0, 0.0, -11.356]], "atoms": ["In 0.00 0.00 0.00 → 0.72 -0.38 0.38", "Al 1.54 -1.55 1.54 → 0.56 -2.38 2.37", "As 2.92 -2.92 2.92 → 2.88 -2.85 2.84", "As 2.91 0.00 0.00 → 3.12 0.23 -0.24", "As -0.01 -2.92 0.00 → -0.15 -3.01 -0.06", "As -0.01 0.00 2.92 → -0.15 0.06 3.00", "Al -1.55 -1.54 -1.54 → -1.49 -1.43 -1.46", "Al -1.55 1.54 1.54 → -1.49 1.45 1.43", "Al 1.54 1.55 -1.55 → 1.54 1.59 -1.59", "Al 1.40 -4.29 4.28 → 1.49 -4.31 4.30", "As -0.01 2.92 0.00 → 0.03 2.81 -0.01", "As -0.01 0.00 -2.92 → 0.03 0.01 -2.81", "As -2.93 0.00 0.00 → -2.87 -0.01 0.00", "Al -1.45 -4.29 1.44 → -1.52 -4.35 1.46", "Al -1.45 -1.44 4.29 → -1.52 -1.46 4.35"]}, "run_times": ["r²SCAN single point, in the DFT code, 2 runs (65 atoms): 22 to 25 s each on 16 vCPUs (AMD EPYC).", "HSE06 single point, in the DFT code, 2 runs (65 atoms): 125 to 136 s each on 16 vCPUs (AMD EPYC).", "RPA+ single point on r²SCAN's orbitals, in the DFT code, 2 runs (65 atoms): 1,000 to 1,023 s each on 32 vCPUs (AMD EPYC).", "RPA+ single point on HSE06's orbitals, in the DFT code, 2 runs (65 atoms): 1,354 s each on 32 vCPUs (AMD EPYC)."]}